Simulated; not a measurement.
{"formula": "FrBaPSe4", "space_group": "P2_1/m", "property": "Bader charges", "method": {"name": "r²SCAN+rVV10, with Bader's analysis of the density", "program": "our DFT code", "known_error": "In our tests on over 100 crystals, our DFT code's and VASP's mean charges of an element differed by 0.01 e in the median, and by about 0.3 e at most, in perchlorates, where our DFT code's match a calculation with all the electrons."}, "notes": ["Sites are numbered by element in the order of the structure's list, and are given only where an element's atoms differ by 0.05 e or more.", "A Bader charge is not an oxidation state: in a salt it's usually smaller, and in an alloy it also counts how the atoms share the space.", "Our own script averages the atoms' charges, and gives any maximum of the density on a bond between two like atoms of a non-metal or metalloid to those atoms.", "The values leave out spin–orbit coupling.", "The remaining notes are on the crystal's structure and ground state.", "Nearly all the compounds of Fr from which the hull is built are copies of like elements' compounds, so a missing competing phase is likelier than usual.", "The gap in r²SCAN+rVV10 is typically 20 to 30% too narrow, by our tests."], "values": {"mean_charges_e": {"Fr": 0.82, "Ba": 1.47, "P": 0.54, "Se": -0.71}, "charges_of_unlike_sites_e": {"Se1": -0.77, "Se2": -0.67, "Se3": -0.69}, "mean_basin_volumes_Å3": {"Fr": 43.6, "Ba": 27.2, "P": 14.5, "Se": 36.8}}, "structure": {"cell": {"a": 6.741, "b": 7.185, "c": 10.286, "beta": 111.03}, "sites": [["Fr", "2e", 0.1727, 0.25, 0.4079], ["Ba", "2e", 0.2813, 0.25, 0.9685], ["P", "2e", 0.6578, 0.25, 0.7933], ["Se", "2e", 0.8269, 0.25, 0.0247], ["Se", "2e", 0.8745, 0.25, 0.6787], ["Se", "4f", 0.456, -0.0005, 0.7457]], "relaxed_in": "r²SCAN+rVV10", "starting_structure": "a guess, made by putting other elements into another crystal's structure, with its cell estimated from like compounds, by learned potentials and a fit to DFT's volumes"}, "ground_state": {"method": "r²SCAN+rVV10", "program": "our DFT code", "energy_above_hull_meV_per_atom": 0, "magnetic_order": "none"}, "run_times": {"this_property": ["Our DFT code, r²SCAN+rVV10 single point with Bader charges (14 atoms, 90 k-points): 22 s on 16 vCPUs (AMD EPYC)."]}}